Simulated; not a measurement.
{"material": "Pmn2₁ Cu₂HgSiSe₄(010) on Fm-3m Mg₂Ge(111)", "family": "junctions of semiconductors and insulators", "design": {"substrate": "Mg2Ge", "film": "Cu2HgSiSe4", "fit": 1}, "method": "One abrupt interface between two stoichiometric slabs in vacuum, at 0 K, with the film strained to the substrate. Indices are on the axes of each space group's standard setting. Each crystal was relaxed beforehand in r²SCAN+rVV10 in VASP. The learned potential PET-MAD ranked its faces and endings, and with D3 chose the arrangement, and but for magnetic metals and some other magnets set the film's thinning and inner displacements and each slab's far face, which DFT holds as they are. r²SCAN+rVV10 in our DFT code (PAW, 480 eV, dipole correction) relaxed up to 6 Å on each side of the interface, and the same atoms of each slab alone, for up to three pairs of endings. The values are those of the pair with the highest work of separation less the cost of its two cuts, which is the potential's less what the bare slabs gain in DFT. Band edges are those of the unstrained bulk crystals in HSE06, plus any spin–orbit shift from r²SCAN in VASP, lined up by the atoms' potentials in each slab's middle, and followed to the interface along any field there.", "check_against_measurements": {"summary": "The valence offsets were compared with published measurements on 103 pairs, whatever face was measured, and the conduction offsets on 40, many of them derived from measured gaps. They were 0.91 and 0.93 eV off (root mean square). Half of the valence offsets were within 0.38 eV, but 19 missed by over 1 eV, and the worst by 3.9 eV. Sorted afterwards, those with a face that is said to be made neutral by a partly filled plane, or with a warning of a field, did no better than predicting no change, and those with a gap of over 6 eV were about 1.2 eV off. The work and the dipole are unchecked. About a fifth of the library was added after this comparison: most of its magnets, ordered alloys and semimetals, every crystal of over 24 atoms, and those with Pr, Nd or a noble gas.", "properties": {"valence offset": {"bar": "missed, with a mean error in a change of 0.92 eV, against a bar of 0.35 and 1.76 for predicting no change", "least_change_taken_as_resolved": "0.95 eV"}, "conduction offset": {"bar": "missed, with a mean error in a change of 0.70 eV, against a bar of 0.35 and 1.42 for predicting no change", "least_change_taken_as_resolved": "0.95 eV"}}}, "known_limit": "Our DFT code often warns that a k-mesh, which is shifted off Γ, lacks the crystal's symmetry. For 107 bulk crystals with that warning, the HSE06 gaps were within 0.1 eV of VASP's. Its effect on the slabs is untested.", "warnings": ["Spin–orbit coupling may close or invert Cu₂HgSiSe₄'s gap, which these edges don't allow for, so they may be out by a few tenths of an eV.", "Nothing tests how far the two crystals would react in time, or whether this interface could be grown. Other faces, endings or oxygen contents can give very different values."], "caution": "Some of these results are doubtful; see the notes after them.", "substrate": {"formula": "Mg2Ge", "space_group": "Fm-3m", "lattice_lengths_A": [6.343, 6.343, 6.343], "face": "(111)", "cells_in_the_ending": 1, "outer_planes_before_relaxing": "Mg, Ge at 0.9 Å, Mg at 1.8 Å", "on_the_relaxed_bare_face": "each element's outermost atom lies at a depth of 0.0 Å for Mg and 0.7 Å for Ge", "hse06_gap_eV": 0.42, "r2scan_rvv10_gap_without_spin_orbit_coupling_eV": 0.39, "spin_orbit_coupling_included": true, "bare_ionisation_energy_eV": 3.28, "bare_electron_affinity_eV": 2.86}, "film": {"formula": "Cu2HgSiSe4", "space_group": "Pmn2_1", "lattice_lengths_A": [8.003, 6.772, 6.574], "face": "(010)", "cells_in_the_ending": 1, "outer_planes_before_relaxing": "Cu₂Se₂, SiSe at 1.0 Å, HgSe at 1.3 Å", "on_the_relaxed_bare_face": "each element's outermost atom lies at a depth of 0.0 Å for Se, 0.9 Å for Cu, 1.1 Å for Si and 1.4 Å for Hg", "note": "The lattice lengths are the unstrained crystal's, and the bare levels the strained film's.", "hse06_gap_eV": 1.04, "r2scan_rvv10_gap_without_spin_orbit_coupling_eV": 0.31, "spin_orbit_coupling_included": true, "bare_ionisation_energy_eV": 5.54, "bare_electron_affinity_eV": 4.5}, "fit": "2 cells of Cu₂HgSiSe₄(010) on 6 of Mg₂Ge(111), with [100] along [1-21], in 104.5 Å² and 254 atoms; the film is strained by +2.3% and −2.9% in the plane and +0.6% along its normal", "values": {"valence_offset_eV": -1.23, "conduction_offset_eV": -0.61, "work_of_separation_J_per_m2": 0.62, "shortest_distance_across_A": 2.25, "interface_dipole_eV": 1.03, "alignment": "a broken gap (type III), with the lower conduction edge in Cu₂HgSiSe₄ and the higher valence edge in Mg₂Ge"}, "standard_errors": {"valence_offset_eV": 0.2, "conduction_offset_eV": 0.2, "interface_dipole_eV": 0.2}, "definitions": {"valence_offset_eV": "The film's valence edge less the substrate's.", "conduction_offset_eV": "The film's conduction edge less the substrate's.", "work_of_separation_J_per_m2": "The energy to part the interface into two relaxed slabs, with the film still strained.", "shortest_distance_across_A": "The shortest distance between an atom of the substrate and one of the film.", "interface_dipole_eV": "How far joining raises the film's levels against the substrate's, from where a common vacuum level puts them.", "standard_errors": "Rough allowances for tied endings, a field in a slab, charge in r²SCAN's bands or a semimetal's gap on the k-mesh. They aren't statistical, and leave out the method's own error."}, "search": ["the learned potential PET-MAD, with D3's dispersion, relaxed 32 placings, and has a work of separation of 0.75 J/m² for this one", "Mg₂Ge ends, before relaxing and in one cell of its face, in Mg, Ge at 0.9 Å, Mg at 1.8 Å", "Cu₂HgSiSe₄ ends, before relaxing and in one cell of its face, in Cu₂Se₂, SiSe at 1.0 Å, HgSe at 1.3 Å"], "other_endings": [], "bonding": "shortest distance across 2.25 Å (Cu–Ge, the film's atom first); contacts within 1.17 times their covalent radii and 0.7 Å of both atoms' shortest: Cu–Ge 1.9 per nm² at 2.25–2.41 Å, Se–Mg 3.8 per nm² at 2.63–2.83 Å, Cu–Mg 5.7 per nm² at 2.77–3.09 Å", "structure": {"cell_A": [[0.0, 7.768, 0.0], [-13.454, 0.0, 0.0], [0.0, 0.0, 64.8]], "symbols": "Mg Ge Mg Mg Ge Mg Mg Ge Mg Mg Ge Mg Mg Ge Mg Mg Ge Mg Mg Ge Mg Mg Ge Mg Mg Ge Mg Mg Ge Mg Mg Ge Mg Mg Ge Mg Mg Ge Mg Mg Ge Mg Mg Ge Mg Mg Ge Mg Mg Ge Mg Mg Ge Mg Mg Ge Mg Mg Ge Mg Mg Ge Mg Mg Ge Mg Mg Ge Mg Mg Ge Mg Mg Ge Mg Mg Ge Mg Mg Ge Mg Mg Ge Mg Mg Ge Mg Mg Ge Mg Mg Ge Mg Mg Ge Mg Mg Ge Mg Mg Ge Mg Mg Ge Mg Mg Ge Mg Mg Ge Mg Mg Ge Mg Mg Ge Mg Mg Ge Mg Mg Ge Mg Mg Ge Mg Se Se Cu Cu Se Si Hg Se Se Hg Si Se Cu Cu Se Se Se Se Cu Cu Se Si Hg Se Se Hg Si Se Cu Cu Se Se Se Se Cu Cu Se Si Hg Se Se Hg Si Se Cu Cu Se Se Se Se Cu Cu Se Si Hg Se Se Hg Si Se Cu Cu Se Se Se Se Cu Cu Se Si Hg Se Se Hg Si Se Cu Cu Se Se Se Se Cu Cu Se Si Hg Se Se Hg Si Se Cu Cu Se Se Se Se Cu Cu Se Si Hg Se Se Hg Si Se Cu Cu Se Se Se Se Cu Cu Se Si Hg Se Se Hg Si Se Cu Cu Se Se", "substrate_atoms": 126, "positions_from_the_learned_potential_A": [[-8.97, 2.59, 6.88], [-8.97, 7.77, 7.58], [-6.73, 1.3, 8.58], [-8.97, 7.77, 10.37], [-6.73, 1.29, 11.32], [-8.97, 2.59, 12.22], [-6.73, 1.29, 14.05], [-8.97, 2.59, 14.96], [-8.97, -0.0, 15.88], [-8.97, 2.59, 17.71], [-8.97, -0.0, 18.62], [-6.73, 1.29, 19.54], [-8.97, -0.0, 21.37], [-6.73, 1.29, 22.29], [-8.97, 2.59, 23.2], [-6.73, 1.29, 25.03], [-8.97, 2.58, 25.91], [-8.97, 7.76, 26.82], [-8.97, 2.61, 28.69], [-8.96, 7.77, 29.52], [-6.65, 1.3, 30.49], [-11.21, 6.47, 6.88], [-11.21, 3.88, 7.58], [-8.97, 5.18, 8.58], [-11.21, 3.88, 10.37], [-8.97, 5.18, 11.32], [-11.21, 6.47, 12.22], [-8.97, 5.18, 14.05], [-11.21, 6.47, 14.96], [-11.21, 3.88, 15.88], [-11.21, 6.47, 17.71], [-11.21, 3.88, 18.62], [-8.97, 5.18, 19.54], [-11.21, 3.88, 21.37], [-8.97, 5.18, 22.29], [-11.21, 6.47, 23.2], [-8.97, 5.18, 25.03], [-11.21, 6.47, 25.92], [-11.21, 3.87, 26.91], [-11.23, 6.46, 28.67], [-11.18, 3.87, 29.64], [-8.93, 5.11, 30.5], [-4.49, 2.59, 6.88], [-4.49, 7.77, 7.58], [-2.24, 1.3, 8.58], [-4.48, 7.77, 10.37], [-2.24, 1.29, 11.32], [-4.48, 2.59, 12.22], [-2.24, 1.29, 14.05], [-4.48, 2.59, 14.96], [-4.48, -0.0, 15.88], [-4.48, 2.59, 17.71], [-4.48, -0.0, 18.62], [-2.24, 1.29, 19.54], [-4.48, -0.0, 21.37], [-2.24, 1.29, 22.29], [-4.48, 2.59, 23.2], [-2.24, 1.29, 25.03], [-4.46, 2.61, 25.95], [-4.46, 0.01, 26.87], [-4.46, 2.61, 28.78], [-4.47, 0.0, 29.54], [-2.26, 1.13, 30.64], [-6.73, 6.47, 6.88], [-6.73, 3.88, 7.58], [-4.48, 5.18, 8.58], [-6.73, 3.88, 10.37], [-4.48, 5.18, 11.32], [-6.73, 6.47, 12.22], [-4.48, 5.18, 14.05], [-6.73, 6.47, 14.96], [-6.73, 3.88, 15.88], [-6.73, 6.47, 17.71], [-6.73, 3.88, 18.62], [-4.48, 5.18, 19.54], [-6.73, 3.88, 21.37], [-4.48, 5.18, 22.29], [-6.73, 6.47, 23.2], [-4.48, 5.18, 25.03], [-6.73, 6.48, 25.91], [-6.72, 3.86, 26.87], [-6.68, 6.44, 28.65], [-6.73, 3.87, 29.56], [-4.64, 5.27, 30.63], [-0.0, 2.59, 6.88], [-0.0, 7.77, 7.58], [-11.21, 1.3, 8.58], [-13.45, 7.77, 10.37], [-11.21, 1.29, 11.32], [-0.0, 2.59, 12.22], [-11.21, 1.29, 14.05], [0.0, 2.59, 14.96], [0.0, 0.0, 15.88], [0.0, 2.59, 17.71], [0.0, 0.0, 18.62], [-11.21, 1.29, 19.54], [0.0, 0.0, 21.37], [-11.21, 1.29, 22.29], [0.0, 2.59, 23.2], [-11.21, 1.29, 25.03], [-0.02, 2.61, 25.96], [-0.03, 0.0, 26.87], [-0.01, 2.6, 28.78], [-0.03, 0.0, 29.52], [-11.33, 1.3, 30.59], [-2.24, 6.47, 6.88], [-2.24, 3.88, 7.58], [-13.45, 5.18, 8.58], [-2.24, 3.88, 10.37], [-13.45, 5.18, 11.32], [-2.24, 6.47, 12.22], [-0.0, 5.18, 14.05], [-2.24, 6.47, 14.96], [-2.24, 3.88, 15.88], [-2.24, 6.47, 17.71], [-2.24, 3.88, 18.62], [-0.0, 5.18, 19.54], [-2.24, 3.88, 21.37], [0.0, 5.18, 22.29], [-2.24, 6.47, 23.2], [0.0, 5.18, 25.03], [-2.25, 6.45, 25.92], [-2.24, 3.91, 26.93], [-2.25, 6.45, 28.74], [-2.25, 3.89, 29.94], [-13.29, 5.28, 30.55], [-2.75, 1.79, 57.92], [-2.74, 5.34, 57.92], [-4.9, 1.72, 57.04], [-4.9, 5.38, 57.02], [-6.33, 3.55, 57.25], [-1.88, 3.56, 56.8], [-8.59, 7.45, 56.57], [-5.87, 7.44, 56.45], [-2.42, 3.56, 54.55], [-5.12, 3.56, 54.7], [-5.19, 7.44, 54.28], [-2.9, 7.44, 54.09], [-1.75, 1.62, 53.32], [-1.75, 5.49, 53.32], [-6.08, 1.45, 53.19], [-6.08, 5.66, 53.19], [-2.71, 1.78, 51.1], [-2.72, 5.34, 51.09], [-5.11, 1.61, 50.96], [-5.11, 5.5, 50.96], [-6.26, 3.55, 50.15], [-1.83, 3.56, 49.95], [-8.47, 7.44, 49.73], [-5.8, 7.44, 49.73], [-2.44, 3.56, 47.74], [-5.11, 3.56, 47.74], [-5.19, 7.44, 47.51], [-2.89, 7.44, 47.31], [-1.75, 1.62, 46.51], [-1.75, 5.49, 46.5], [-6.08, 1.45, 46.37], [-6.08, 5.66, 46.37], [-2.71, 1.78, 44.28], [-2.72, 5.34, 44.28], [-5.11, 1.61, 44.15], [-5.11, 5.5, 44.15], [-6.26, 3.55, 43.34], [-1.83, 3.56, 43.14], [-8.47, 7.44, 42.92], [-5.8, 7.44, 42.91], [-2.44, 3.56, 40.92], [-5.11, 3.56, 40.92], [-5.19, 7.44, 40.7], [-2.89, 7.44, 40.5], [-1.75, 1.62, 39.69], [-1.75, 5.49, 39.69], [-6.08, 1.45, 39.55], [-6.08, 5.66, 39.56], [-2.71, 1.78, 37.47], [-2.72, 5.34, 37.46], [-5.1, 1.65, 37.37], [-5.1, 5.46, 37.38], [-6.29, 3.56, 36.56], [-1.83, 3.56, 36.36], [-8.18, 7.43, 36.38], [-5.57, 7.42, 36.1], [-2.47, 3.44, 34.11], [-5.09, 3.38, 34.2], [-5.25, 7.38, 33.81], [-2.97, 7.16, 33.27], [-1.66, 1.29, 33.6], [-2.2, 5.02, 32.12], [-6.47, 1.37, 33.09], [-6.19, 5.54, 32.87], [-9.47, 1.79, 57.92], [-9.47, 5.34, 57.92], [-11.63, 1.72, 57.04], [-11.62, 5.38, 57.02], [-13.06, 3.55, 57.25], [-8.61, 3.56, 56.8], [-1.86, 7.45, 56.57], [-12.6, 7.44, 56.45], [-9.15, 3.56, 54.55], [-11.85, 3.56, 54.7], [-11.91, 7.44, 54.28], [-9.62, 7.44, 54.09], [-8.47, 1.62, 53.32], [-8.48, 5.49, 53.32], [-12.81, 1.45, 53.19], [-12.81, 5.66, 53.19], [-9.44, 1.78, 51.1], [-9.44, 5.34, 51.09], [-11.84, 1.61, 50.96], [-11.84, 5.5, 50.96], [-12.99, 3.55, 50.15], [-8.56, 3.56, 49.95], [-1.74, 7.44, 49.73], [-12.53, 7.44, 49.73], [-9.17, 3.56, 47.74], [-11.84, 3.56, 47.74], [-11.92, 7.44, 47.51], [-9.62, 7.44, 47.31], [-8.47, 1.62, 46.51], [-8.48, 5.49, 46.5], [-12.81, 1.45, 46.37], [-12.81, 5.66, 46.37], [-9.44, 1.78, 44.28], [-9.44, 5.34, 44.28], [-11.84, 1.61, 44.15], [-11.84, 5.5, 44.15], [-12.99, 3.55, 43.34], [-8.56, 3.56, 43.14], [-1.74, 7.44, 42.92], [-12.53, 7.44, 42.91], [-9.17, 3.56, 40.92], [-11.84, 3.56, 40.92], [-11.92, 7.44, 40.7], [-9.62, 7.44, 40.5], [-8.47, 1.62, 39.69], [-8.48, 5.49, 39.69], [-12.81, 1.45, 39.55], [-12.81, 5.66, 39.56], [-9.44, 1.78, 37.47], [-9.44, 5.34, 37.46], [-11.82, 1.55, 37.36], [-11.83, 5.51, 37.35], [-13.01, 3.53, 36.63], [-8.58, 3.56, 36.31], [-1.85, 7.44, 35.93], [-12.61, 7.42, 36.19], [-9.14, 3.48, 34.08], [-11.72, 3.52, 34.31], [-12.04, 7.35, 33.99], [-9.76, 7.62, 33.96], [-9.13, 7.54, 31.76], [-8.54, 5.66, 33.41], [-12.83, 1.44, 32.92], [-13.1, 5.53, 33.13]], "relaxed_positions_A": [[-8.97, 2.59, 6.88], [-8.97, 7.77, 7.58], [-6.73, 1.3, 8.58], [-8.97, 7.77, 10.37], [-6.73, 1.29, 11.32], [-8.97, 2.59, 12.22], [-6.73, 1.29, 14.05], [-8.97, 2.59, 14.96], [-8.97, 0.0, 15.88], [-8.97, 2.59, 17.71], [-8.97, 0.0, 18.62], [-6.73, 1.29, 19.54], [-8.97, 0.0, 21.37], [-6.73, 1.29, 22.29], [-8.97, 2.59, 23.2], [-6.73, 1.29, 25.03], [-8.97, 2.57, 25.93], [-8.97, 7.75, 26.8], [-8.97, 2.62, 28.68], [-8.96, 7.76, 29.54], [-6.66, 1.29, 30.48], [-11.21, 6.47, 6.88], [-11.21, 3.88, 7.58], [-8.97, 5.18, 8.58], [-11.21, 3.88, 10.37], [-8.97, 5.18, 11.32], [-11.21, 6.47, 12.22], [-8.97, 5.18, 14.05], [-11.21, 6.47, 14.96], [-11.21, 3.88, 15.88], [-11.21, 6.47, 17.71], [-11.21, 3.88, 18.62], [-8.97, 5.18, 19.54], [-11.21, 3.88, 21.37], [-8.97, 5.18, 22.29], [-11.21, 6.47, 23.2], [-8.97, 5.18, 25.03], [-11.21, 6.47, 25.93], [-11.21, 3.87, 26.89], [-11.24, 6.45, 28.67], [-11.18, 3.86, 29.65], [-8.96, 5.1, 30.48], [-4.49, 2.59, 6.88], [-4.49, 7.77, 7.58], [-2.24, 1.3, 8.58], [-4.48, 7.77, 10.37], [-2.24, 1.29, 11.32], [-4.48, 2.59, 12.22], [-2.24, 1.29, 14.05], [-4.48, 2.59, 14.96], [-4.48, 0.0, 15.88], [-4.48, 2.59, 17.71], [-4.48, 0.0, 18.62], [-2.24, 1.29, 19.54], [-4.48, 0.0, 21.37], [-2.24, 1.29, 22.29], [-4.48, 2.59, 23.2], [-2.24, 1.29, 25.03], [-4.46, 2.6, 25.98], [-4.46, 0.01, 26.88], [-4.48, 2.6, 28.78], [-4.48, -0.02, 29.59], [-2.26, 1.15, 30.6], [-6.73, 6.47, 6.88], [-6.73, 3.88, 7.58], [-4.48, 5.18, 8.58], [-6.73, 3.88, 10.37], [-4.48, 5.18, 11.32], [-6.73, 6.47, 12.22], [-4.48, 5.18, 14.05], [-6.73, 6.47, 14.96], [-6.73, 3.88, 15.88], [-6.73, 6.47, 17.71], [-6.73, 3.88, 18.62], [-4.48, 5.18, 19.54], [-6.73, 3.88, 21.37], [-4.48, 5.18, 22.29], [-6.73, 6.47, 23.2], [-4.48, 5.18, 25.03], [-6.73, 6.47, 25.93], [-6.73, 3.86, 26.87], [-6.68, 6.43, 28.66], [-6.75, 3.86, 29.6], [-4.64, 5.24, 30.59], [-0.0, 2.59, 6.88], [-0.0, 7.77, 7.58], [-11.21, 1.3, 8.58], [-13.45, 7.77, 10.37], [-11.21, 1.29, 11.32], [0.0, 2.59, 12.22], [-11.21, 1.29, 14.05], [0.0, 2.59, 14.96], [0.0, 0.0, 15.88], [0.0, 2.59, 17.71], [0.0, 0.0, 18.62], [-11.21, 1.29, 19.54], [0.0, 0.0, 21.37], [-11.21, 1.29, 22.29], [0.0, 2.59, 23.2], [-11.21, 1.29, 25.03], [-0.02, 2.61, 25.98], [-0.02, 0.0, 26.87], [-0.0, 2.59, 28.78], [-0.03, -0.01, 29.56], [-11.31, 1.28, 30.54], [-2.24, 6.47, 6.88], [-2.24, 3.88, 7.58], [-13.45, 5.18, 8.58], [-2.24, 3.88, 10.37], [-13.45, 5.18, 11.32], [-2.24, 6.47, 12.22], [0.0, 5.18, 14.05], [-2.24, 6.47, 14.96], [-2.24, 3.88, 15.88], [-2.24, 6.47, 17.71], [-2.24, 3.88, 18.62], [0.0, 5.18, 19.54], [-2.24, 3.88, 21.37], [0.0, 5.18, 22.29], [-2.24, 6.47, 23.2], [0.0, 5.18, 25.03], [-2.25, 6.46, 25.94], [-2.24, 3.91, 26.9], [-2.25, 6.45, 28.74], [-2.25, 3.87, 29.98], [-13.3, 5.26, 30.54], [-2.72, 1.78, 57.96], [-2.72, 5.33, 57.95], [-4.87, 1.71, 57.07], [-4.87, 5.37, 57.06], [-6.3, 3.54, 57.28], [-1.86, 3.55, 56.83], [-8.56, 7.44, 56.6], [-5.85, 7.43, 56.48], [-2.4, 3.55, 54.58], [-5.1, 3.55, 54.73], [-5.16, 7.43, 54.31], [-2.87, 7.43, 54.12], [-1.72, 1.61, 53.35], [-1.72, 5.48, 53.35], [-6.05, 1.44, 53.22], [-6.05, 5.65, 53.22], [-2.69, 1.77, 51.13], [-2.69, 5.33, 51.13], [-5.08, 1.6, 51.0], [-5.08, 5.5, 50.99], [-6.23, 3.54, 50.19], [-1.8, 3.55, 49.98], [-8.44, 7.43, 49.77], [-5.77, 7.43, 49.76], [-2.41, 3.55, 47.77], [-5.09, 3.55, 47.77], [-5.16, 7.43, 47.54], [-2.87, 7.43, 47.35], [-1.72, 1.61, 46.54], [-1.72, 5.48, 46.53], [-6.05, 1.44, 46.4], [-6.05, 5.65, 46.4], [-2.69, 1.77, 44.31], [-2.69, 5.33, 44.31], [-5.08, 1.6, 44.18], [-5.08, 5.5, 44.18], [-6.23, 3.54, 43.37], [-1.8, 3.55, 43.17], [-8.44, 7.43, 42.95], [-5.77, 7.43, 42.94], [-2.41, 3.55, 40.95], [-5.09, 3.55, 40.95], [-5.16, 7.43, 40.73], [-2.87, 7.43, 40.53], [-1.72, 1.61, 39.72], [-1.72, 5.48, 39.72], [-6.05, 1.44, 39.59], [-6.05, 5.65, 39.59], [-2.69, 1.77, 37.5], [-2.69, 5.33, 37.49], [-5.08, 1.64, 37.39], [-5.07, 5.46, 37.4], [-6.25, 3.55, 36.58], [-1.81, 3.55, 36.37], [-8.21, 7.42, 36.32], [-5.59, 7.42, 36.14], [-2.46, 3.49, 34.13], [-5.08, 3.41, 34.16], [-5.24, 7.4, 33.85], [-2.95, 7.19, 33.3], [-1.66, 1.33, 33.6], [-2.24, 5.03, 32.08], [-6.45, 1.38, 33.1], [-6.18, 5.56, 32.88], [-9.45, 1.78, 57.96], [-9.44, 5.33, 57.95], [-11.6, 1.71, 57.07], [-11.6, 5.37, 57.06], [-13.03, 3.54, 57.28], [-8.58, 3.55, 56.83], [-1.84, 7.44, 56.6], [-12.57, 7.43, 56.48], [-9.12, 3.55, 54.58], [-11.82, 3.55, 54.73], [-11.89, 7.43, 54.31], [-9.6, 7.43, 54.12], [-8.45, 1.61, 53.35], [-8.45, 5.48, 53.35], [-12.78, 1.44, 53.22], [-12.78, 5.65, 53.22], [-9.41, 1.77, 51.13], [-9.42, 5.33, 51.13], [-11.81, 1.6, 51.0], [-11.81, 5.5, 50.99], [-12.96, 3.54, 50.19], [-8.53, 3.55, 49.98], [-1.72, 7.43, 49.77], [-12.5, 7.43, 49.76], [-9.14, 3.55, 47.77], [-11.81, 3.55, 47.77], [-11.89, 7.43, 47.54], [-9.59, 7.43, 47.35], [-8.45, 1.61, 46.54], [-8.45, 5.48, 46.53], [-12.78, 1.44, 46.4], [-12.78, 5.65, 46.4], [-9.41, 1.77, 44.31], [-9.42, 5.33, 44.31], [-11.81, 1.6, 44.18], [-11.81, 5.5, 44.18], [-12.96, 3.54, 43.37], [-8.53, 3.55, 43.17], [-1.72, 7.43, 42.95], [-12.5, 7.43, 42.94], [-9.14, 3.55, 40.95], [-11.81, 3.55, 40.95], [-11.89, 7.43, 40.73], [-9.59, 7.43, 40.53], [-8.45, 1.61, 39.72], [-8.45, 5.48, 39.72], [-12.78, 1.44, 39.59], [-12.78, 5.65, 39.59], [-9.41, 1.77, 37.5], [-9.42, 5.33, 37.49], [-11.79, 1.57, 37.37], [-11.81, 5.52, 37.36], [-12.98, 3.54, 36.65], [-8.54, 3.55, 36.33], [-1.88, 7.41, 35.92], [-12.62, 7.44, 36.23], [-9.13, 3.51, 34.11], [-11.73, 3.52, 34.28], [-12.05, 7.36, 34.03], [-9.75, 7.66, 33.96], [-9.1, 7.54, 31.77], [-8.5, 5.7, 33.48], [-12.82, 1.45, 32.93], [-13.09, 5.55, 33.15]], "largest_force_eV_per_A": 0.022}, "notes_on_the_results": {"warnings": ["In r²SCAN's narrower gaps the two crystals' bands overlap, so charge that passes between them may make the offsets too small.", "The joined cell has rearranged, moving an atom of Cu in Cu₂HgSiSe₄ by 2.3 Å, and another search could end elsewhere.", "The crystals have begun to react or mix, and the values include that. These atoms have lost at least half of their shortest bonds to their own crystal, and are bonded to the other: 1 Se of Cu₂HgSiSe₄ (from Cu to Mg) and 1 Cu of Cu₂HgSiSe₄ (from Se to Ge)."]}, "run_times": ["structure search with the learned potential PET-MAD and D3 (254 atoms): 410 s on 16 vCPUs (AMD EPYC).", "r²SCAN+rVV10 potentials and edges of a bulk crystal in our DFT code, 2 runs (3 to 16 atoms): 4 to 11 s each on 16 vCPUs (AMD EPYC).", "HSE06 band edges of a bulk crystal in our DFT code, 2 runs (3 to 16 atoms): 9 to 12 s each on 16 vCPUs (AMD EPYC).", "r²SCAN+rVV10 relaxation of a slab in our DFT code, 3 runs (126 to 254 atoms): 66 to 2,936 s each on 16 vCPUs (AMD EPYC, Intel Xeon).", "r²SCAN+rVV10 single point of a slab in our DFT code (254 atoms): 465 s on 60 vCPUs (AMD EPYC).", "r²SCAN+rVV10 single point of a slab in our DFT code, 2 runs (126 to 128 atoms): 87 to 366 s each on 16 vCPUs (AMD EPYC, Intel Xeon)."]}